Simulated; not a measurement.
{"series": "Wet etching by HF₂⁻, with 4 further water molecules: Si(SiH₃)–SiH₃, with OH or F on the centre", "what_changes": "the number of F groups on the centre", "about": "These values are gathered from the members' own records, and the series may have further members that aren't given here. A pair of members is compared in the methods that have both. The methods disagree on it if two put it in opposite orders, each by more than any stated margin, and it's otherwise too close to tell if one is within that margin. Signs are counted likewise. A percentage is null where the mean size is within the margin. Agreement between methods doesn't show that they're right.", "quantities": [{"quantity": "the free-energy barrier at 25 °C, in kJ/mol, as the largest rise from the separate reactants, their complex or an intermediate", "methods_and_checks": ["Each cluster is a free molecule, whose name gives the bond that breaks after a dash, or as atoms 1 and 2 of its SMILES, and one step's rate isn't a film's etch rate. The functionals' values are def2-TZVPD single points by PySCF 2.15.1, in SMD water unless another continuum is named, on B3LYP-D4's structures, which a learned potential proposed, and with B3LYP-D4's vibrations. Any CCSD(T) is Psi4 1.11's DLPNO, with MP2's correction to the basis limit and ωB97M-V's solvation. The separate reactants are the cluster alone, and the etchant with its waters, each at 1 mol/L but for water, which is pure. Every method's barrier is along the path whose top is the lowest found by ωB97M-V, though it may start from a minimum beside that path, and every method's highest free energy is on that same path, which needn't be the lowest by the other methods. These calculations missed their check against measurements. ωB97M-V's barriers are 13 kJ/mol (17%) off on average for molecules in water, and order 49 of 53 clearly different pairs rightly, but its differences are about as far off as the measured ones are large. Against films' etch rates it's 27 kJ/mol (30%) off for Si, Ge and their compounds, and 44 (54%) too low for metals' oxides. It orders only 24 of 35 clear pairs of films rightly, and wrongly makes nitride faster than silica in dilute HF, and Ge slower than Si in H₂O₂."], "members": [{"member": "Si(SiH₃)(OH)₂–SiH₃", "note": "Associative.", "ωB97M-V": 56.1, "PBE0-D3(BJ)": 54.6, "r²SCAN-D4": 49.3, "LC-ωPBE-D3(BJ)": 76.6, "ωB97M-V in C-PCM": 46.3}, {"member": "Si(SiH₃)F₂–SiH₃", "note": "Associative. Its record lists a doubt.", "ωB97M-V": 56.7, "PBE0-D3(BJ)": 65.0, "r²SCAN-D4": 47.1, "LC-ωPBE-D3(BJ)": 81.2, "ωB97M-V in C-PCM": 62.0}], "agreement": {"margin": 4.0, "all methods": {"on_each_member's_sign": {"agree": 2, "disagree": 0}, "on_each_pair's_order": {"agree": 0, "disagree": 0, "too_close_to_tell": 1}}, "PBE0-D3(BJ) against ωB97M-V": {"on_each_member's_sign": {"agree": 2, "disagree": 0}, "on_each_pair's_order": {"agree": 0, "disagree": 0, "too_close_to_tell": 1}, "mean_difference": 3.4, "mean_absolute_difference_as_percent_of_the_mean_size": 8.7, "mean_absolute_difference_in_changes_between_members_as_percent_of_their_mean_size": null}, "r²SCAN-D4 against ωB97M-V": {"on_each_member's_sign": {"agree": 2, "disagree": 0}, "on_each_pair's_order": {"agree": 0, "disagree": 0, "too_close_to_tell": 1}, "mean_difference": -8.2, "mean_absolute_difference_as_percent_of_the_mean_size": 14.5, "mean_absolute_difference_in_changes_between_members_as_percent_of_their_mean_size": null}, "LC-ωPBE-D3(BJ) against ωB97M-V": {"on_each_member's_sign": {"agree": 2, "disagree": 0}, "on_each_pair's_order": {"agree": 0, "disagree": 0, "too_close_to_tell": 1}, "mean_difference": 22.5, "mean_absolute_difference_as_percent_of_the_mean_size": 39.9, "mean_absolute_difference_in_changes_between_members_as_percent_of_their_mean_size": null}, "ωB97M-V in C-PCM against ωB97M-V": {"on_each_member's_sign": {"agree": 2, "disagree": 0}, "on_each_pair's_order": {"agree": 0, "disagree": 0, "too_close_to_tell": 1}, "mean_difference": -2.25, "mean_absolute_difference_as_percent_of_the_mean_size": 13.4, "mean_absolute_difference_in_changes_between_members_as_percent_of_their_mean_size": null}}}, {"quantity": "the path's highest free energy above the separate reactants at 25 °C, in kJ/mol", "methods_and_checks": ["Each cluster is a free molecule, whose name gives the bond that breaks after a dash, or as atoms 1 and 2 of its SMILES, and one step's rate isn't a film's etch rate. The functionals' values are def2-TZVPD single points by PySCF 2.15.1, in SMD water unless another continuum is named, on B3LYP-D4's structures, which a learned potential proposed, and with B3LYP-D4's vibrations. Any CCSD(T) is Psi4 1.11's DLPNO, with MP2's correction to the basis limit and ωB97M-V's solvation. The separate reactants are the cluster alone, and the etchant with its waters, each at 1 mol/L but for water, which is pure. Every method's barrier is along the path whose top is the lowest found by ωB97M-V, though it may start from a minimum beside that path, and every method's highest free energy is on that same path, which needn't be the lowest by the other methods. These calculations missed their check against measurements. ωB97M-V's barriers are 13 kJ/mol (17%) off on average for molecules in water, and order 49 of 53 clearly different pairs rightly, but its differences are about as far off as the measured ones are large. Against films' etch rates it's 27 kJ/mol (30%) off for Si, Ge and their compounds, and 44 (54%) too low for metals' oxides. It orders only 24 of 35 clear pairs of films rightly, and wrongly makes nitride faster than silica in dilute HF, and Ge slower than Si in H₂O₂."], "members": [{"member": "Si(SiH₃)(OH)₂–SiH₃", "ωB97M-V": 56.1, "PBE0-D3(BJ)": 54.6, "r²SCAN-D4": 49.3, "LC-ωPBE-D3(BJ)": 76.6, "ωB97M-V in C-PCM": 46.3}, {"member": "Si(SiH₃)F₂–SiH₃", "ωB97M-V": 56.7, "PBE0-D3(BJ)": 65.0, "r²SCAN-D4": 47.1, "LC-ωPBE-D3(BJ)": 81.2, "ωB97M-V in C-PCM": 62.0}], "agreement": {"margin": 4.0, "all methods": {"on_each_member's_sign": {"agree": 2, "disagree": 0}, "on_each_pair's_order": {"agree": 0, "disagree": 0, "too_close_to_tell": 1}}, "PBE0-D3(BJ) against ωB97M-V": {"on_each_member's_sign": {"agree": 2, "disagree": 0}, "on_each_pair's_order": {"agree": 0, "disagree": 0, "too_close_to_tell": 1}, "mean_difference": 3.4, "mean_absolute_difference_as_percent_of_the_mean_size": 8.7, "mean_absolute_difference_in_changes_between_members_as_percent_of_their_mean_size": null}, "r²SCAN-D4 against ωB97M-V": {"on_each_member's_sign": {"agree": 2, "disagree": 0}, "on_each_pair's_order": {"agree": 0, "disagree": 0, "too_close_to_tell": 1}, "mean_difference": -8.2, "mean_absolute_difference_as_percent_of_the_mean_size": 14.5, "mean_absolute_difference_in_changes_between_members_as_percent_of_their_mean_size": null}, "LC-ωPBE-D3(BJ) against ωB97M-V": {"on_each_member's_sign": {"agree": 2, "disagree": 0}, "on_each_pair's_order": {"agree": 0, "disagree": 0, "too_close_to_tell": 1}, "mean_difference": 22.5, "mean_absolute_difference_as_percent_of_the_mean_size": 39.9, "mean_absolute_difference_in_changes_between_members_as_percent_of_their_mean_size": null}, "ωB97M-V in C-PCM against ωB97M-V": {"on_each_member's_sign": {"agree": 2, "disagree": 0}, "on_each_pair's_order": {"agree": 0, "disagree": 0, "too_close_to_tell": 1}, "mean_difference": -2.25, "mean_absolute_difference_as_percent_of_the_mean_size": 13.4, "mean_absolute_difference_in_changes_between_members_as_percent_of_their_mean_size": null}}}]}